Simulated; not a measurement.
{"material": "Cmce P(010) on R-3m RbErO₂(0001)", "family": "junctions of semiconductors and insulators", "design": {"substrate": "RbErO2", "film": "P", "fit": 1}, "method": "One abrupt interface between two stoichiometric slabs in vacuum, at 0 K, with the film strained to the substrate. Indices are on the axes of each space group's standard setting. Each crystal was relaxed beforehand in r²SCAN+rVV10 in VASP. The learned potential PET-MAD ranked its faces and endings, and with D3 chose the arrangement, and but for magnetic metals and some other magnets set the film's thinning and inner displacements and each slab's far face, which DFT holds as they are. r²SCAN+rVV10 in our DFT code (PAW, 480 eV, dipole correction) relaxed up to 6 Å on each side of the interface, and the same atoms of each slab alone, for up to three pairs of endings. The values are those of the pair with the highest work of separation less the cost of its two cuts, which is the potential's less what the bare slabs gain in DFT. Band edges are those of the unstrained bulk crystals in HSE06, plus any spin–orbit shift from r²SCAN in VASP, lined up by the atoms' potentials in each slab's middle, and followed to the interface along any field there.", "check_against_measurements": {"summary": "The valence offsets were compared with published measurements on 103 pairs, whatever face was measured, and the conduction offsets on 40, many of them derived from measured gaps. They were 0.91 and 0.93 eV off (root mean square). Half of the valence offsets were within 0.38 eV, but 19 missed by over 1 eV, and the worst by 3.9 eV. Sorted afterwards, those with a face that is said to be made neutral by a partly filled plane, or with a warning of a field, did no better than predicting no change, and those with a gap of over 6 eV were about 1.2 eV off. The work and the dipole are unchecked. About a fifth of the library was added after this comparison: most of its magnets, ordered alloys and semimetals, every crystal of over 24 atoms, and those with Pr, Nd or a noble gas.", "properties": {"valence offset": {"bar": "missed, with a mean error in a change of 0.92 eV, against a bar of 0.35 and 1.76 for predicting no change", "least_change_taken_as_resolved": "0.95 eV"}, "conduction offset": {"bar": "missed, with a mean error in a change of 0.70 eV, against a bar of 0.35 and 1.42 for predicting no change", "least_change_taken_as_resolved": "0.95 eV"}}}, "known_limit": "Where our DFT code holds a lanthanide's 4f shell in the core, it uses pslibrary's PAW files with an added f projector. That projector was set by agreement with VASP, so a repeat in VASP isn't wholly independent. Our DFT code often warns that a k-mesh, which is shifted off Γ, lacks the crystal's symmetry. For 107 bulk crystals with that warning, the HSE06 gaps were within 0.1 eV of VASP's. Its effect on the slabs is untested.", "warnings": ["The 4f electrons of Er are held in the core, as for a trivalent atom, by pslibrary's PAW files with an added f projector that was set by agreement with VASP.", "Nothing tests how far the two crystals would react in time, or whether this interface could be grown. Other faces, endings or oxygen contents can give very different values."], "caution": "Some of these results are doubtful; see the notes after them.", "substrate": {"formula": "RbErO2", "space_group": "R-3m", "lattice_lengths_A": [3.425, 3.425, 19.4], "face": "(0001)", "cells_in_the_ending": 2, "outer_planes_before_relaxing": "Rb, O₂ at 2.1 Å", "on_the_relaxed_bare_face": "each element's outermost atom lies at a depth of 0.0 Å for Rb, 1.8 Å for O and 2.9 Å for Er", "hse06_gap_eV": 5.09, "r2scan_rvv10_gap_without_spin_orbit_coupling_eV": 4.09, "spin_orbit_coupling_included": true, "bare_ionisation_energy_eV": 2.19, "bare_electron_affinity_eV": -2.9}, "film": {"formula": "P", "space_group": "Cmce", "lattice_lengths_A": [3.287, 10.659, 4.484], "face": "(010)", "cells_in_the_ending": 1, "outer_planes_before_relaxing": "P₂, P₂ at 2.1 Å", "note": "The lattice lengths are the unstrained crystal's, and the bare levels the strained film's.", "hse06_gap_eV": 0.39, "r2scan_rvv10_gap_without_spin_orbit_coupling_eV": 0.01, "spin_orbit_coupling_included": false, "bare_ionisation_energy_eV": 4.74, "bare_electron_affinity_eV": 4.35}, "fit": "4 cells of P(010) on 6 of RbErO₂(0001), with [100] along [11-20], in 60.9 Å² and 152 atoms; the film is strained by +4.2% and −0.8% in the plane and −1.1% along its normal", "values": {"valence_offset_eV": 0.23, "conduction_offset_eV": -4.47, "work_of_separation_J_per_m2": 0.31, "shortest_distance_across_A": 3.58, "interface_dipole_eV": 2.78, "alignment": "straddling (type I), with the lower conduction edge in P and the higher valence edge in P"}, "standard_errors": {"valence_offset_eV": 0.2, "conduction_offset_eV": 0.2, "interface_dipole_eV": 0.2}, "definitions": {"valence_offset_eV": "The film's valence edge less the substrate's.", "conduction_offset_eV": "The film's conduction edge less the substrate's.", "work_of_separation_J_per_m2": "The energy to part the interface into two relaxed slabs, with the film still strained.", "shortest_distance_across_A": "The shortest distance between an atom of the substrate and one of the film.", "interface_dipole_eV": "How far joining raises the film's levels against the substrate's, from where a common vacuum level puts them.", "standard_errors": "Rough allowances for tied endings, a field in a slab, charge in r²SCAN's bands or a semimetal's gap on the k-mesh. They aren't statistical, and leave out the method's own error."}, "search": ["the learned potential PET-MAD, with D3's dispersion, relaxed 32 placings, and has a work of separation of 0.56 J/m² for this one", "RbErO₂(0001) is made neutral by a partly filled outer plane, and ends, before relaxing and in 2 cells of its face, in Rb, O₂ at 2.1 Å", "P ends, before relaxing and in one cell of its face, in P₂, P₂ at 2.1 Å", "the potential has no spin, and was given Y in place of Er"], "other_endings": [], "bonding": "shortest distance across 3.58 Å (P–Rb, the film's atom first); contacts within 1.17 times their covalent radii and 0.7 Å of both atoms' shortest: P–Rb 4.9 per nm² at 3.58–3.74 Å", "structure": {"cell_A": [[-1.712, 2.966, 0.0], [-15.411, -8.898, 0.0], [0.0, 0.0, 60.48]], "symbols": "Rb O O Er Er O O Rb Rb O O Er Er O O Rb Rb O O Er Er O O Rb Rb O O Er Er O O Rb Rb O O Er Er O O Rb Rb O O Er Er O O Rb Rb O O Er Er O O Rb Rb O O Er Er O O Rb Rb O O Er Er O O Rb P P P P P P P P P P P P P P P P P P P P P P P P P P P P P P P P P P P P P P P P P P P P P P P P P P P P P P P P P P P P P P P P P P P P P P P P P P P P P P P P", "substrate_atoms": 72, "positions_from_the_learned_potential_A": [[-3.55, -0.08, 7.45], [-5.1, -0.96, 9.4], [-1.78, -1.02, 9.3], [-1.71, 0.99, 10.4], [-3.44, -1.98, 10.55], [-3.4, 0.02, 11.68], [-5.18, -2.98, 11.63], [-1.71, -0.99, 13.74], [-5.14, -0.99, 13.74], [-3.42, -1.98, 15.84], [-1.71, 0.99, 15.84], [-5.14, -2.97, 16.97], [-3.42, 0.0, 16.97], [-1.71, -0.99, 18.1], [-5.14, -0.99, 18.1], [-1.71, 0.99, 20.2], [-3.42, -1.98, 20.2], [-3.45, -0.01, 22.18], [-15.38, -8.87, 22.23], [-5.15, -1.0, 23.51], [-1.71, -0.98, 23.35], [-1.76, 0.97, 24.47], [-3.36, -1.94, 24.57], [-3.28, 0.06, 26.49], [-8.69, -3.04, 7.45], [-10.23, -3.93, 9.4], [-6.92, -3.99, 9.3], [-6.84, -1.97, 10.4], [-8.58, -4.95, 10.55], [-8.54, -2.95, 11.68], [-10.31, -5.95, 11.63], [-6.85, -3.95, 13.74], [-10.27, -3.95, 13.74], [-8.56, -4.94, 15.84], [-6.85, -1.98, 15.84], [-10.27, -5.93, 16.97], [-8.56, -2.97, 16.97], [-6.85, -3.95, 18.1], [-10.27, -3.95, 18.1], [-6.85, -1.98, 20.2], [-8.56, -4.94, 20.2], [-8.58, -2.98, 22.19], [-5.11, -2.95, 22.24], [-10.29, -3.96, 23.49], [-8.56, -0.99, 23.38], [-6.9, -2.0, 24.49], [-8.52, -4.92, 24.57], [-8.52, -2.96, 26.53], [-13.83, -6.01, 7.45], [-15.37, -6.89, 9.4], [-12.05, -6.96, 9.3], [-11.98, -4.94, 10.4], [-13.71, -7.91, 10.55], [-13.68, -5.92, 11.68], [-0.04, -0.02, 11.63], [-11.99, -6.92, 13.74], [-15.41, -6.92, 13.74], [-13.7, -7.91, 15.84], [-11.99, -4.94, 15.84], [-15.41, -8.9, 16.97], [-13.7, -5.93, 16.97], [-11.99, -6.92, 18.1], [-15.41, -6.92, 18.1], [-11.99, -4.94, 20.2], [-13.7, -7.91, 20.2], [-13.73, -5.94, 22.18], [-10.25, -5.91, 22.22], [-15.42, -6.92, 23.51], [-11.98, -6.91, 23.36], [-12.03, -4.96, 24.47], [-13.64, -7.86, 24.57], [-13.56, -5.8, 26.52], [-8.35, -2.59, 53.03], [-8.74, -4.79, 53.02], [-7.67, -2.2, 50.94], [-5.56, -2.96, 50.93], [-7.48, -4.08, 47.8], [-9.59, -3.32, 47.79], [-6.81, -3.69, 45.7], [-6.41, -1.48, 45.69], [-8.34, -2.59, 42.53], [-8.73, -4.8, 42.52], [-7.66, -2.21, 40.43], [-5.55, -2.97, 40.42], [-7.48, -4.08, 37.26], [-9.59, -3.32, 37.25], [-6.81, -3.69, 35.15], [-6.41, -1.48, 35.14], [-8.42, -2.64, 32.0], [-8.81, -4.84, 31.91], [-7.67, -2.2, 29.95], [-5.56, -2.97, 29.95], [-4.49, -0.37, 53.03], [-4.89, -2.57, 53.02], [-3.82, 0.02, 50.94], [-1.71, -0.74, 50.93], [-3.63, -1.85, 47.8], [-5.74, -1.1, 47.79], [-2.96, -1.47, 45.7], [-2.56, 0.74, 45.69], [-4.48, -0.37, 42.53], [-4.88, -2.58, 42.52], [-3.81, 0.02, 40.43], [-1.7, -0.74, 40.42], [-3.63, -1.85, 37.26], [-5.74, -1.1, 37.25], [-2.96, -1.47, 35.15], [-2.56, 0.74, 35.14], [-4.57, -0.41, 32.13], [-4.96, -2.62, 32.07], [-3.89, -0.02, 30.05], [-1.78, -0.78, 30.0], [-16.05, -7.04, 53.03], [-1.03, -0.34, 53.02], [-15.38, -6.65, 50.94], [-13.27, -7.41, 50.93], [-15.19, -8.52, 47.8], [-1.88, 1.13, 47.79], [-14.51, -8.14, 45.7], [-14.11, -5.93, 45.69], [-16.04, -7.04, 42.53], [-1.03, -0.35, 42.52], [-15.37, -6.66, 40.43], [-13.26, -7.41, 40.42], [-15.19, -8.52, 37.26], [-1.88, 1.13, 37.25], [-14.51, -8.14, 35.15], [-14.11, -5.93, 35.14], [-16.07, -7.06, 32.03], [-1.05, -0.37, 32.06], [-15.45, -6.71, 29.92], [-13.34, -7.47, 29.89], [-12.2, -4.82, 53.03], [-12.59, -7.02, 53.02], [-11.52, -4.43, 50.94], [-9.41, -5.19, 50.93], [-11.33, -6.3, 47.8], [-13.44, -5.54, 47.79], [-10.66, -5.92, 45.7], [-10.26, -3.71, 45.69], [-12.19, -4.82, 42.53], [-12.59, -7.03, 42.52], [-11.52, -4.43, 40.43], [-9.41, -5.19, 40.42], [-11.33, -6.3, 37.26], [-13.44, -5.54, 37.25], [-10.66, -5.92, 35.15], [-10.26, -3.71, 35.14], [-12.19, -4.83, 31.89], [-12.58, -7.03, 31.94], [-11.55, -4.45, 29.78], [-9.43, -5.21, 29.79]], "relaxed_positions_A": [[-3.55, -0.08, 7.45], [-5.1, -0.96, 9.4], [-1.78, -1.02, 9.3], [-1.71, 0.99, 10.4], [-3.44, -1.98, 10.55], [-3.4, 0.02, 11.68], [-5.18, -2.98, 11.63], [-1.71, -0.99, 13.74], [-5.14, -0.99, 13.74], [-3.42, -1.98, 15.84], [-1.71, 0.99, 15.84], [-5.14, -2.97, 16.97], [-3.42, 0.0, 16.97], [-1.71, -0.99, 18.1], [-5.14, -0.99, 18.1], [-1.71, 0.99, 20.2], [-3.42, -1.98, 20.2], [-3.45, -0.02, 22.26], [-15.38, -8.87, 22.32], [-5.15, -1.0, 23.51], [-1.7, -0.98, 23.37], [-1.76, 0.96, 24.47], [-3.36, -1.94, 24.57], [-3.3, 0.07, 26.43], [-8.69, -3.04, 7.45], [-10.23, -3.93, 9.4], [-6.92, -3.99, 9.3], [-6.84, -1.97, 10.4], [-8.58, -4.95, 10.55], [-8.54, -2.95, 11.68], [-10.31, -5.95, 11.63], [-6.85, -3.95, 13.74], [-10.27, -3.95, 13.74], [-8.56, -4.94, 15.84], [-6.85, -1.98, 15.84], [-10.27, -5.93, 16.97], [-8.56, -2.97, 16.97], [-6.85, -3.95, 18.1], [-10.27, -3.95, 18.1], [-6.85, -1.98, 20.2], [-8.56, -4.94, 20.2], [-8.59, -2.98, 22.26], [-5.11, -2.95, 22.32], [-10.29, -3.96, 23.5], [-8.55, -0.98, 23.38], [-6.9, -2.01, 24.48], [-8.51, -4.91, 24.57], [-8.5, -2.94, 26.45], [-13.83, -6.01, 7.45], [-15.37, -6.89, 9.4], [-12.05, -6.96, 9.3], [-11.98, -4.94, 10.4], [-13.71, -7.91, 10.55], [-13.68, -5.92, 11.68], [-0.04, -0.02, 11.63], [-11.99, -6.92, 13.74], [-15.41, -6.92, 13.74], [-13.7, -7.91, 15.84], [-11.99, -4.94, 15.84], [-15.41, -8.9, 16.97], [-13.7, -5.93, 16.97], [-11.99, -6.92, 18.1], [-15.41, -6.92, 18.1], [-11.99, -4.94, 20.2], [-13.7, -7.91, 20.2], [-13.73, -5.94, 22.26], [-10.25, -5.91, 22.31], [-15.42, -6.92, 23.52], [-11.98, -6.91, 23.37], [-12.03, -4.97, 24.47], [-13.64, -7.87, 24.58], [-13.57, -5.83, 26.46], [-8.38, -2.61, 53.06], [-8.78, -4.81, 53.04], [-7.71, -2.22, 50.97], [-5.6, -2.98, 50.96], [-7.52, -4.1, 47.83], [-9.63, -3.34, 47.82], [-6.84, -3.71, 45.73], [-6.44, -1.5, 45.72], [-8.37, -2.61, 42.56], [-8.77, -4.82, 42.55], [-7.7, -2.23, 40.45], [-5.59, -2.99, 40.44], [-7.52, -4.1, 37.29], [-9.63, -3.34, 37.27], [-6.84, -3.71, 35.18], [-6.44, -1.5, 35.17], [-8.41, -2.63, 31.96], [-8.82, -4.85, 31.89], [-7.67, -2.21, 29.87], [-5.56, -2.97, 29.89], [-4.53, -0.39, 53.06], [-4.92, -2.59, 53.04], [-3.85, 0.0, 50.97], [-1.75, -0.76, 50.96], [-3.66, -1.87, 47.83], [-5.77, -1.12, 47.82], [-2.99, -1.49, 45.73], [-2.59, 0.72, 45.72], [-4.52, -0.39, 42.56], [-4.92, -2.6, 42.55], [-3.85, -0.0, 40.45], [-1.74, -0.76, 40.44], [-3.66, -1.87, 37.29], [-5.77, -1.12, 37.27], [-2.99, -1.49, 35.18], [-2.59, 0.72, 35.17], [-4.55, -0.4, 32.08], [-4.96, -2.62, 32.03], [-3.88, -0.02, 29.97], [-1.77, -0.78, 29.92], [-16.09, -7.06, 53.06], [-1.07, -0.37, 53.04], [-15.41, -6.67, 50.97], [-13.3, -7.43, 50.96], [-15.22, -8.55, 47.83], [-1.92, 1.11, 47.82], [-14.55, -8.16, 45.73], [-14.15, -5.95, 45.72], [-16.08, -7.06, 42.56], [-1.06, -0.37, 42.55], [-15.41, -6.68, 40.45], [-13.29, -7.44, 40.44], [-15.22, -8.55, 37.29], [-1.92, 1.11, 37.27], [-14.55, -8.16, 35.18], [-14.15, -5.95, 35.17], [-16.06, -7.06, 31.99], [-1.06, -0.37, 32.02], [-15.45, -6.71, 29.84], [-13.34, -7.47, 29.81], [-12.23, -4.84, 53.06], [-12.63, -7.04, 53.04], [-11.56, -4.45, 50.97], [-9.45, -5.21, 50.96], [-11.37, -6.32, 47.83], [-13.48, -5.56, 47.82], [-10.7, -5.94, 45.73], [-10.3, -3.73, 45.72], [-12.22, -4.84, 42.56], [-12.62, -7.05, 42.55], [-11.55, -4.45, 40.45], [-9.44, -5.21, 40.44], [-11.37, -6.32, 37.29], [-13.48, -5.56, 37.27], [-10.7, -5.94, 35.18], [-10.3, -3.73, 35.17], [-12.2, -4.83, 31.87], [-12.61, -7.04, 31.91], [-11.56, -4.45, 29.74], [-9.44, -5.21, 29.74]], "largest_force_eV_per_A": 0.029}, "notes_on_the_results": {"warnings": ["Alone, the slab of RbErO₂ has states deep in its gap, as a face that isn't fully reconstructed does. Its bare levels, the dipole and the work may therefore be far from a real surface's, and so may the line-up where the crystals hardly bond.", "r²SCAN all but closes P's gap, so its edges are less sure.", "In r²SCAN's narrower gaps the two crystals' bands overlap, so charge that passes between them may make the offsets too small."]}, "run_times": ["structure search with the learned potential PET-MAD and D3 (152 atoms): 201 s on 16 vCPUs (Intel Xeon).", "r²SCAN+rVV10 potentials and edges of a bulk crystal in our DFT code, 2 runs (4 atoms): 5 to 6 s each on 16 vCPUs (AMD EPYC).", "HSE06 band edges of a bulk crystal in our DFT code (4 atoms): 30 s on 16 vCPUs (Intel Xeon).", "HSE06 band edges of a bulk crystal in our DFT code (4 atoms): 7 s on 16 vCPUs (AMD EPYC).", "r²SCAN+rVV10 relaxation of a slab in our DFT code, 3 runs (72 to 152 atoms): 142 to 1,405 s each on 16 vCPUs (Intel Xeon).", "r²SCAN+rVV10 single point of a slab in our DFT code, 3 runs (72 to 152 atoms): 59 to 340 s each on 16 vCPUs (Intel Xeon)."]}